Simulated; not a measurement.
{"formula": "RaBe2Si2O7", "space_group": "Pmn2_1", "property": "orbital make-up of the electronic states", "method": {"name": "r²SCAN, with Löwdin's projections of the states", "program": "our DFT code", "known_error": "In our tests on 61 crystals, our DFT code and VASP agreed within 0.05 eV on a centre and 1 point on a share nine times in ten, but another choice of orbitals often changes a share by 10 to 60% of itself, and typically moves a centre by 0.1 eV, or by 0.3 for an early metal's d and 0.7 for a metal's p."}, "notes": ["Our DFT code projects the states on free atoms' orbitals, made orthogonal by Löwdin's method, and our own script averages over energy, so counts and shares are approximate.", "A shell's centre is the mean energy of the middle 80% of its filled states, over all its element's atoms, and its marks are the means around their 10% and 90% points. Its count includes its share of the bonds, so a formally empty shell has one too.", "What a shell has below the lowest energy that is counted, as in the 2s bands of N, O and F, is left out, so its count can be short.", "Energies are from the valence-band top, and states are counted down to −12 eV. A shell may have gaps between its marks, so its centre is a mean and needn't be a level. Weight in a distant band can pull a mark far out, and the centre too.", "The shares of the highest filled and the lowest empty state are means over any states that are degenerate with them. Those within 0.3 eV can differ, since a flatter band nearby can outweigh that state.", "The empty d shell of Ra is projected on for the shares, and not for the counts.", "The d shell of Ra is wide enough to take in part of the neighbours' states, so its weight in the filled states can be too high.", "The values leave out spin–orbit coupling.", "The remaining notes are on the crystal's structure and ground state.", "Nearly all the compounds of Ra from which the hull is built are copies of like elements' compounds, so a missing competing phase is likelier than usual.", "The gap in r²SCAN is typically 20 to 30% too narrow, by our tests."], "caution": "Some of these results are doubtful; see the notes after them.", "values": {"filled_shells": {"Si 3p": {"electrons_per_atom": 0.9, "centre_eV": -4.08, "lower_mark_eV": -6.3, "upper_mark_eV": -1.7}, "O 2p": {"electrons_per_atom": 5.1, "centre_eV": -2.4, "lower_mark_eV": -5.5, "upper_mark_eV": -0.5}}, "shares_within_0.3_eV_of_the_valence_band_top_percent": {"O 2p": 95, "Ra 6d": 1, "the rest": 3}, "shares_within_0.3_eV_of_the_conduction_band_bottom_percent": {"O 2p": 3, "Ra 6d": 2, "Si 3p": 1, "the rest": 95}, "shares_of_the_highest_filled_state_percent": {"O 2p": 96, "Ra 6d": 1, "the rest": 2}, "shares_of_the_lowest_empty_state_percent": {"O 2p": 1, "Ra 6d": 1, "the rest": 97}}, "structure": {"cell": {"a": 11.746, "b": 4.97, "c": 4.717}, "sites": [["Ra", "2a", 0, 0.2078, 0], ["Be", "4b", 0.2486, 0.8307, 0.007], ["Si", "4b", 0.1291, 0.6769, 0.5217], ["O", "2a", 0, 0.7662, 0.4126], ["O", "4b", 0.134, 0.7348, 0.8573], ["O", "4b", 0.1428, 0.3604, 0.4571], ["O", "4b", 0.2202, 0.8707, 0.3555]], "relaxed_in": "r²SCAN", "starting_structure": "a guess, made by putting other elements into another crystal's structure, with its cell estimated from like compounds, by learned potentials and a fit to DFT's volumes"}, "ground_state": {"method": "r²SCAN", "program": "our DFT code", "energy_above_hull_meV_per_atom": 0, "magnetic_order": "none"}, "notes_on_the_results": {"notes": ["The rest of the states lies in shells that aren't named, such as most elements' outer s, or in no orbital, as between the atoms. At the conduction-band bottom it is so large that the named shells are a poor description. Most metals' empty p shells aren't projected on, so their neighbours' counts and shares take in part of that weight."]}, "run_times": {"this_property": ["Our DFT code, r²SCAN single point with density of states, 2 runs (24 atoms, 90 k-points, 660-point k-mesh for the density of states): 63 to 92 s each on 16 vCPUs (Intel Xeon).", "Of these, the runs added for the analysis of the shells (methods run: r²SCAN) used 17 vCPU-minutes.", "Of these, the runs added for the analysis of the band edges (methods run: r²SCAN) used 25 vCPU-minutes.", "A calculation may also rest on runs that weren't added for it."]}}